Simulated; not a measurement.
{"material": "Fm-3m LiCl(100) on Fd-3m Ge(100)", "family": "junctions of semiconductors and insulators", "design": {"substrate": "Ge", "film": "LiCl", "fit": 1}, "method": "One abrupt interface between two stoichiometric slabs in vacuum, at 0 K, with the film strained to the substrate. Indices are on the axes of each space group's standard setting. Each crystal was relaxed beforehand in r²SCAN+rVV10 in VASP. The learned potential PET-MAD ranked its faces and endings, and with D3 chose the arrangement, and but for magnetic metals and some other magnets set the film's thinning and inner displacements and each slab's far face, which DFT holds as they are. r²SCAN+rVV10 in our DFT code (PAW, 480 eV, dipole correction) relaxed up to 6 Å on each side of the interface, and the same atoms of each slab alone, for up to three pairs of endings. The values are those of the pair with the highest work of separation less the cost of its two cuts, which is the potential's less what the bare slabs gain in DFT. Band edges are those of the unstrained bulk crystals in HSE06, plus any spin–orbit shift from r²SCAN in VASP, lined up by the atoms' potentials in each slab's middle, and followed to the interface along any field there.", "check_against_measurements": {"summary": "The valence offsets were compared with published measurements on 103 pairs, whatever face was measured, and the conduction offsets on 40, many of them derived from measured gaps. They were 0.91 and 0.93 eV off (root mean square). Half of the valence offsets were within 0.38 eV, but 19 missed by over 1 eV, and the worst by 3.9 eV. Sorted afterwards, those with a face that is said to be made neutral by a partly filled plane, or with a warning of a field, did no better than predicting no change, and those with a gap of over 6 eV were about 1.2 eV off. The work and the dipole are unchecked. About a fifth of the library was added after this comparison: most of its magnets, ordered alloys and semimetals, every crystal of over 24 atoms, and those with Pr, Nd or a noble gas.", "properties": {"valence offset": {"bar": "missed, with a mean error in a change of 0.92 eV, against a bar of 0.35 and 1.76 for predicting no change", "least_change_taken_as_resolved": "0.95 eV"}, "conduction offset": {"bar": "missed, with a mean error in a change of 0.70 eV, against a bar of 0.35 and 1.42 for predicting no change", "least_change_taken_as_resolved": "0.95 eV"}}}, "known_limit": "Our DFT code often warns that a k-mesh, which is shifted off Γ, lacks the crystal's symmetry. For 107 bulk crystals with that warning, the HSE06 gaps were within 0.1 eV of VASP's. Its effect on the slabs is untested.", "warnings": ["Nothing tests how far the two crystals would react in time, or whether this interface could be grown. Other faces, endings or oxygen contents can give very different values."], "substrate": {"formula": "Ge", "space_group": "Fd-3m", "lattice_lengths_A": [5.658, 5.658, 5.658], "face": "(100)", "cells_in_the_ending": 1, "outer_planes_before_relaxing": "Ge, Ge at 1.4 Å, Ge at 2.8 Å", "hse06_gap_eV": 0.67, "r2scan_rvv10_gap_without_spin_orbit_coupling_eV": 0.44, "spin_orbit_coupling_included": true, "bare_ionisation_energy_eV": 4.55, "bare_electron_affinity_eV": 3.88}, "film": {"formula": "LiCl", "space_group": "Fm-3m", "lattice_lengths_A": [5.083, 5.083, 5.083], "face": "(100)", "cells_in_the_ending": 1, "outer_planes_before_relaxing": "LiCl, LiCl at 2.5 Å", "on_the_relaxed_bare_face": "each element's outermost atom lies at a depth of 0.0 Å for Cl and 0.2 Å for Li", "note": "The lattice lengths are the unstrained crystal's, and the bare levels the strained film's.", "hse06_gap_eV": 7.89, "r2scan_rvv10_gap_without_spin_orbit_coupling_eV": 7.33, "spin_orbit_coupling_included": false, "bare_ionisation_energy_eV": 7.88, "bare_electron_affinity_eV": -0.02}, "fit": "5 cells of LiCl(100) on 4 of Ge(100), with [031] along [011], in 64.0 Å² and 152 atoms; the film is strained by −0.4% and −0.4% in the plane and +0.5% along its normal", "values": {"valence_offset_eV": -3.58, "conduction_offset_eV": 3.64, "work_of_separation_J_per_m2": 0.23, "shortest_distance_across_A": 2.85, "interface_dipole_eV": -0.25, "alignment": "straddling (type I), with the lower conduction edge in Ge and the higher valence edge in Ge"}, "standard_errors": {}, "definitions": {"valence_offset_eV": "The film's valence edge less the substrate's.", "conduction_offset_eV": "The film's conduction edge less the substrate's.", "work_of_separation_J_per_m2": "The energy to part the interface into two relaxed slabs, with the film still strained.", "shortest_distance_across_A": "The shortest distance between an atom of the substrate and one of the film.", "interface_dipole_eV": "How far joining raises the film's levels against the substrate's, from where a common vacuum level puts them."}, "search": ["the learned potential PET-MAD, with D3's dispersion, relaxed 32 placings, and has a work of separation of 0.30 J/m² for this one", "Ge ends, before relaxing and in one cell of its face, in Ge, Ge at 1.4 Å, Ge at 2.8 Å", "LiCl ends, before relaxing and in one cell of its face, in LiCl, LiCl at 2.5 Å", "the far face of Ge, away from the interface, is capped with hydrogen, which the count of atoms includes"], "other_endings": [], "bonding": "shortest distance across 2.85 Å (Li–Ge, the film's atom first); contacts within 1.17 times their covalent radii and 0.7 Å of both atoms' shortest: Li–Ge 3.1 per nm² at 2.85–2.88 Å", "structure": {"cell_A": [[8.002, 0.0, 0.0], [0.0, 8.002, 0.0], [0.0, 0.0, 57.6]], "symbols": "Ge Ge Ge Ge Ge Ge Ge Ge Ge Ge Ge Ge Ge Ge Ge Ge H H Ge Ge Ge Ge Ge Ge Ge Ge Ge Ge Ge Ge Ge Ge Ge Ge H H Ge Ge Ge Ge Ge Ge Ge Ge Ge Ge Ge Ge Ge Ge Ge Ge H H Ge Ge Ge Ge Ge Ge Ge Ge Ge Ge Ge Ge Ge Ge Ge Ge H H Li Cl Li Cl Li Cl Li Cl Li Cl Li Cl Li Cl Li Cl Li Cl Li Cl Li Cl Li Cl Li Cl Li Cl Li Cl Li Cl Li Cl Li Cl Li Cl Li Cl Li Cl Li Cl Li Cl Li Cl Li Cl Li Cl Li Cl Li Cl Li Cl Li Cl Li Cl Li Cl Li Cl Li Cl Li Cl Li Cl Li Cl Li Cl Li Cl Li Cl", "substrate_atoms": 72, "positions_from_the_learned_potential_A": [[0.01, 2.01, 8.24], [0.0, 0.01, 9.62], [2.0, 0.0, 11.03], [2.0, 2.0, 12.45], [-0.0, 2.0, 13.87], [-0.0, 4.0, 15.28], [2.0, 4.0, 16.7], [2.0, 2.0, 18.11], [0.0, 2.0, 19.53], [0.0, 0.0, 20.94], [2.0, -0.0, 22.35], [2.0, 2.0, 23.77], [8.0, 1.98, 25.13], [0.02, 8.0, 26.55], [1.89, 0.08, 28.16], [1.31, 2.05, 29.62], [1.19, 2.02, 7.3], [6.81, 2.01, 7.3], [0.01, 6.01, 8.24], [0.0, 4.01, 9.62], [2.0, 4.01, 11.03], [2.0, 6.01, 12.45], [-0.0, 6.0, 13.87], [-0.0, 8.0, 15.28], [2.0, 8.0, 16.7], [2.0, 6.0, 18.11], [0.0, 6.0, 19.53], [-0.0, 4.0, 20.94], [2.0, 4.0, 22.35], [2.0, 6.0, 23.77], [8.0, 6.02, 25.12], [7.99, 4.0, 26.46], [1.87, 3.88, 28.01], [1.11, 5.92, 29.16], [1.19, 6.02, 7.3], [6.81, 6.01, 7.3], [4.01, 2.01, 8.24], [4.0, 0.01, 9.62], [6.0, 0.0, 11.03], [6.0, 2.0, 12.45], [4.0, 2.0, 13.87], [4.0, 4.0, 15.28], [6.0, 4.0, 16.7], [6.0, 2.0, 18.11], [4.0, 2.0, 19.53], [4.0, -0.0, 20.94], [6.0, -0.0, 22.35], [6.0, 2.0, 23.77], [4.01, 1.99, 25.26], [3.98, 7.99, 26.77], [6.08, 7.86, 28.09], [6.92, 1.99, 28.91], [5.2, 2.02, 7.3], [2.81, 2.01, 7.3], [4.01, 6.01, 8.24], [4.0, 4.01, 9.62], [6.0, 4.01, 11.03], [6.0, 6.01, 12.45], [4.0, 6.0, 13.87], [4.0, 8.0, 15.28], [6.0, 8.0, 16.7], [6.0, 6.0, 18.11], [4.0, 6.0, 19.53], [4.0, 4.0, 20.94], [6.0, 4.0, 22.35], [6.0, 6.0, 23.77], [3.99, 6.01, 25.26], [3.98, 4.0, 26.72], [6.09, 4.1, 28.02], [6.6, 5.95, 29.63], [5.2, 6.02, 7.3], [2.81, 6.01, 7.3], [0.14, 0.41, 50.12], [0.94, 2.81, 50.3], [0.95, 2.82, 47.75], [0.14, 0.41, 47.69], [0.14, 0.41, 45.16], [0.94, 2.81, 45.16], [0.94, 2.81, 42.61], [0.14, 0.41, 42.61], [0.14, 0.41, 40.05], [0.94, 2.81, 40.05], [0.94, 2.81, 37.5], [0.14, 0.41, 37.5], [0.13, 0.39, 34.97], [0.97, 2.84, 34.86], [0.95, 2.56, 32.31], [0.08, 0.32, 32.41], [1.74, 5.21, 50.12], [2.54, 7.61, 50.3], [2.55, 7.62, 47.75], [1.74, 5.21, 47.69], [1.74, 5.21, 45.16], [2.54, 7.61, 45.16], [2.54, 7.61, 42.61], [1.74, 5.21, 42.61], [1.74, 5.21, 40.05], [2.54, 7.61, 40.05], [2.54, 7.61, 37.5], [1.74, 5.21, 37.5], [1.72, 5.21, 35.15], [2.5, 7.59, 34.93], [2.54, 7.73, 32.49], [1.9, 5.49, 31.43], [4.95, 6.81, 50.12], [5.74, 1.21, 50.3], [5.75, 1.22, 47.75], [4.94, 6.81, 47.69], [4.94, 6.81, 45.16], [5.74, 1.21, 45.16], [5.74, 1.21, 42.61], [4.94, 6.81, 42.61], [4.94, 6.81, 40.05], [5.74, 1.21, 40.05], [5.74, 1.21, 37.5], [4.94, 6.81, 37.5], [4.93, 6.82, 34.98], [5.75, 1.23, 35.0], [5.75, 1.21, 32.61], [4.84, 6.87, 32.49], [6.55, 3.61, 50.12], [7.34, 6.01, 50.3], [7.35, 6.02, 47.75], [6.54, 3.61, 47.69], [6.54, 3.61, 45.16], [7.34, 6.01, 45.16], [7.34, 6.01, 42.61], [6.54, 3.61, 42.61], [6.54, 3.61, 40.05], [7.34, 6.01, 40.05], [7.34, 6.01, 37.5], [6.54, 3.61, 37.5], [6.58, 3.61, 34.95], [7.37, 5.97, 34.9], [7.1, 6.05, 32.37], [6.61, 3.57, 32.33], [3.35, 2.01, 50.12], [4.14, 4.41, 50.3], [4.15, 4.42, 47.75], [3.34, 2.01, 47.69], [3.34, 2.01, 45.16], [4.14, 4.41, 45.16], [4.14, 4.41, 42.61], [3.34, 2.01, 42.61], [3.34, 2.01, 40.05], [4.14, 4.41, 40.05], [4.14, 4.41, 37.5], [3.34, 2.01, 37.5], [3.34, 2.03, 34.96], [4.11, 4.44, 34.9], [4.31, 4.41, 32.45], [3.42, 2.07, 32.41]], "relaxed_positions_A": [[0.01, 2.01, 8.24], [0.0, 0.01, 9.62], [2.0, 0.0, 11.03], [2.0, 2.0, 12.45], [0.0, 2.0, 13.87], [0.0, 4.0, 15.28], [2.0, 4.0, 16.7], [2.0, 2.0, 18.11], [0.0, 2.0, 19.53], [0.0, 0.0, 20.94], [2.0, 0.0, 22.35], [2.0, 2.0, 23.77], [8.02, 2.0, 25.14], [0.02, 8.0, 26.56], [1.95, 0.15, 28.13], [1.35, 2.07, 29.63], [1.19, 2.02, 7.3], [6.81, 2.01, 7.3], [0.01, 6.01, 8.24], [0.0, 4.01, 9.62], [2.0, 4.01, 11.03], [2.0, 6.01, 12.45], [0.0, 6.0, 13.87], [0.0, 8.0, 15.28], [2.0, 8.0, 16.7], [2.0, 6.0, 18.11], [0.0, 6.0, 19.53], [0.0, 4.0, 20.94], [2.0, 4.0, 22.35], [2.0, 6.0, 23.77], [7.99, 6.02, 25.14], [8.01, 4.01, 26.51], [1.95, 3.9, 28.05], [1.1, 6.0, 28.96], [1.19, 6.02, 7.3], [6.81, 6.01, 7.3], [4.01, 2.01, 8.24], [4.0, 0.01, 9.62], [6.0, 0.0, 11.03], [6.0, 2.0, 12.45], [4.0, 2.0, 13.87], [4.0, 4.0, 15.28], [6.0, 4.0, 16.7], [6.0, 2.0, 18.11], [4.0, 2.0, 19.53], [4.0, 0.0, 20.94], [6.0, 0.0, 22.35], [6.0, 2.0, 23.77], [4.01, 2.0, 25.25], [4.01, 8.01, 26.74], [6.07, 7.88, 28.11], [6.94, 2.02, 28.9], [5.2, 2.02, 7.3], [2.81, 2.01, 7.3], [4.01, 6.01, 8.24], [4.0, 4.01, 9.62], [6.0, 4.01, 11.03], [6.0, 6.01, 12.45], [4.0, 6.0, 13.87], [4.0, 8.0, 15.28], [6.0, 8.0, 16.7], [6.0, 6.0, 18.11], [4.0, 6.0, 19.53], [4.0, 4.0, 20.94], [6.0, 4.0, 22.35], [6.0, 6.0, 23.77], [3.99, 6.02, 25.25], [4.02, 4.02, 26.7], [6.07, 4.14, 28.07], [6.65, 5.99, 29.65], [5.2, 6.02, 7.3], [2.81, 6.01, 7.3], [0.13, 0.37, 50.18], [0.93, 2.77, 50.36], [0.94, 2.77, 47.81], [0.13, 0.37, 47.75], [0.13, 0.37, 45.22], [0.93, 2.77, 45.22], [0.93, 2.77, 42.67], [0.13, 0.37, 42.67], [0.13, 0.37, 40.11], [0.93, 2.77, 40.11], [0.93, 2.77, 37.56], [0.13, 0.37, 37.56], [0.12, 0.35, 34.96], [0.93, 2.78, 34.96], [0.96, 2.71, 32.41], [0.08, 0.32, 32.44], [1.73, 5.17, 50.18], [2.53, 7.57, 50.36], [2.54, 7.57, 47.81], [1.73, 5.17, 47.75], [1.73, 5.17, 45.22], [2.53, 7.57, 45.22], [2.53, 7.57, 42.67], [1.73, 5.17, 42.67], [1.73, 5.17, 40.11], [2.53, 7.57, 40.11], [2.53, 7.57, 37.56], [1.73, 5.17, 37.56], [1.71, 5.15, 35.01], [2.49, 7.54, 35.02], [2.5, 7.55, 32.57], [1.72, 5.17, 32.12], [4.93, 6.77, 50.18], [5.73, 1.17, 50.36], [5.74, 1.17, 47.81], [4.93, 6.77, 47.75], [4.93, 6.77, 45.22], [5.73, 1.17, 45.22], [5.73, 1.17, 42.67], [4.93, 6.77, 42.67], [4.93, 6.77, 40.11], [5.73, 1.17, 40.11], [5.73, 1.17, 37.56], [4.93, 6.77, 37.56], [4.91, 6.75, 34.99], [5.73, 1.16, 35.06], [5.71, 1.12, 32.64], [4.85, 6.77, 32.52], [6.53, 3.57, 50.18], [7.33, 5.97, 50.36], [7.34, 5.97, 47.81], [6.53, 3.57, 47.75], [6.53, 3.57, 45.22], [7.33, 5.97, 45.22], [7.33, 5.97, 42.67], [6.53, 3.57, 42.67], [6.53, 3.57, 40.11], [7.33, 5.97, 40.11], [7.33, 5.97, 37.56], [6.53, 3.57, 37.56], [6.54, 3.56, 34.93], [7.33, 5.93, 34.98], [7.24, 5.94, 32.45], [6.49, 3.5, 32.37], [3.33, 1.97, 50.18], [4.13, 4.37, 50.36], [4.14, 4.37, 47.81], [3.33, 1.97, 47.75], [3.33, 1.97, 45.22], [4.13, 4.37, 45.22], [4.13, 4.37, 42.67], [3.33, 1.97, 42.67], [3.33, 1.97, 40.11], [4.13, 4.37, 40.11], [4.13, 4.37, 37.56], [3.33, 1.97, 37.56], [3.32, 1.96, 34.97], [4.1, 4.36, 35.0], [4.11, 4.35, 32.54], [3.37, 1.93, 32.49]], "largest_force_eV_per_A": 0.076}, "run_times": ["structure search with the learned potential PET-MAD and D3 (152 atoms): 326 s on 16 vCPUs (AMD EPYC).", "r²SCAN+rVV10 potentials and edges of a bulk crystal in our DFT code, 2 runs (2 atoms): 3 to 7 s each on 16 vCPUs (AMD EPYC).", "HSE06 band edges of a bulk crystal in our DFT code, 2 runs (2 atoms): 4 s each on 16 vCPUs (AMD EPYC).", "r²SCAN+rVV10 relaxation of a slab in our DFT code, 3 runs (72 to 152 atoms): 18 to 233 s each on 16 vCPUs (AMD EPYC).", "r²SCAN+rVV10 single point of a slab in our DFT code, 3 runs (72 to 152 atoms): 47 to 168 s each on 16 vCPUs (AMD EPYC)."]}